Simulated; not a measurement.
{"formula": "Ag4SiP8", "space_group": "I4_1/a", "property": "orbital make-up of the electronic states", "method": {"name": "r²SCAN, with Löwdin's projections of the states", "program": "our DFT code", "known_error": "In our tests on 61 crystals, our DFT code and VASP agreed within 0.05 eV on a centre and 1 point on a share nine times in ten, but another choice of orbitals often changes a share by 10 to 60% of itself, and typically moves a centre by 0.1 eV, or by 0.3 for an early metal's d and 0.7 for a metal's p."}, "notes": ["Our DFT code projects the states on free atoms' orbitals, made orthogonal by Löwdin's method, and our own script averages over energy, so counts and shares are approximate.", "A shell's centre is the mean energy of the middle 80% of its filled states, over all its element's atoms, and its marks are the means around their 10% and 90% points. Its count includes its share of the bonds, so a formally empty shell has one too.", "Energies are from the valence-band top, and states are counted down to −12 eV, or −17 for Si 3p and P 3p. A shell may have gaps between its marks, so its centre is a mean and needn't be a level. Weight in a distant band can pull a mark far out, and the centre too.", "The shares of the highest filled and the lowest empty state are means over any states that are degenerate with them. Those within 0.3 eV can differ, since a flatter band nearby can outweigh that state.", "The rest of the states lies in shells that aren't named, such as most elements' outer s, or in no orbital, as between the atoms. Most metals' empty p shells aren't projected on, so their neighbours' counts and shares take in part of that weight.", "The remaining notes are on the crystal's structure and ground state.", "The gap in r²SCAN is typically 20 to 30% too narrow, by our tests."], "structure": {"origin_choice": 2, "cell": {"a": 12.703, "c": 6.106}, "sites": [["Ag", "16f", 0.0182, 0.057, 0.6987], ["Si", "4a", 0, 0.25, 0.125], ["P", "16f", 0.084, 0.1347, 0.3469], ["P", "16f", 0.1624, 0.4732, 0.0861]], "relaxed_in": "r²SCAN", "starting_structure": "a guess, made by putting other elements into another crystal's structure, and relaxing or resizing it with learned potentials"}, "values": {"filled_shells": {"Ag 4d": {"electrons_per_atom": 9.8, "centre_eV": -4.29, "lower_mark_eV": -5.5, "upper_mark_eV": -2.5}, "Si 3p": {"electrons_per_atom": 2.5, "centre_eV": -5.53, "lower_mark_eV": null, "upper_mark_eV": -1.8}, "P 3p": {"electrons_per_atom": 3.6, "centre_eV": -4.14, "lower_mark_eV": -9.0, "upper_mark_eV": -0.8}}, "shares_within_0.3_eV_of_the_valence_band_top_percent": {"P 3p": 69, "Ag 4d": 17, "Si 3p": 2, "the rest": 12}, "shares_within_0.3_eV_of_the_conduction_band_bottom_percent": {"P 3p": 58, "Ag 4d": 3, "Si 3p": 3, "the rest": 36}, "shares_of_the_highest_filled_state_percent": {"P 3p": 72, "Ag 4d": 15, "Si 3p": 1, "the rest": 12}, "shares_of_the_lowest_empty_state_percent": {"P 3p": 57, "Ag 4d": 3, "Si 3p": 3, "the rest": 36}}, "ground_state": {"method": "r²SCAN", "program": "our DFT code", "energy_above_hull_meV_per_atom": 7, "magnetic_order": "none"}, "notes_on_the_results": {"notes": ["Part of Si 3p lies far down, among the s bands, which pull its lower mark down to −11.6 eV, so that isn't given as a value."]}, "run_times": {"this_property": ["Our DFT code, r²SCAN single point with density of states (26 atoms, 5×5×5 k-mesh, 10×10×10 k-mesh for the density of states): 68 s on 16 vCPUs (AMD EPYC)."]}}